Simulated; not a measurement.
{"material": "P4₂/mnm SnO₂(100) on P2₁/m HfSe₃(001)", "family": "junctions of semiconductors and insulators", "design": {"substrate": "HfSe3", "film": "SnO2", "fit": 1}, "method": "One abrupt interface between two stoichiometric slabs in vacuum, at 0 K, with the film strained to the substrate. Indices are on the axes of each space group's standard setting. Each crystal was relaxed beforehand in r²SCAN+rVV10 in VASP. The learned potential PET-MAD ranked its faces and endings, and with D3 chose the arrangement, and but for magnetic metals and some other magnets set the film's thinning and inner displacements and each slab's far face, which DFT holds as they are. r²SCAN+rVV10 in our DFT code (PAW, 480 eV, dipole correction) relaxed up to 6 Å on each side of the interface, and the same atoms of each slab alone, for up to three pairs of endings. The values are those of the pair with the highest work of separation less the cost of its two cuts, which is the potential's less what the bare slabs gain in DFT. Band edges are those of the unstrained bulk crystals in HSE06, plus any spin–orbit shift from r²SCAN in VASP, lined up by the atoms' potentials in each slab's middle, and followed to the interface along any field there.", "check_against_measurements": {"summary": "The valence offsets were compared with published measurements on 103 pairs, whatever face was measured, and the conduction offsets on 40, many of them derived from measured gaps. They were 0.91 and 0.93 eV off (root mean square). Half of the valence offsets were within 0.38 eV, but 19 missed by over 1 eV, and the worst by 3.9 eV. Sorted afterwards, those with a face that is said to be made neutral by a partly filled plane, or with a warning of a field, did no better than predicting no change, and those with a gap of over 6 eV were about 1.2 eV off. The work and the dipole are unchecked. About a fifth of the library was added after this comparison: most of its magnets, ordered alloys and semimetals, every crystal of over 24 atoms, and those with Pr, Nd or a noble gas.", "properties": {"valence offset": {"bar": "missed, with a mean error in a change of 0.92 eV, against a bar of 0.35 and 1.76 for predicting no change", "least_change_taken_as_resolved": "0.95 eV"}, "conduction offset": {"bar": "missed, with a mean error in a change of 0.70 eV, against a bar of 0.35 and 1.42 for predicting no change", "least_change_taken_as_resolved": "0.95 eV"}}}, "warnings": ["Nothing tests how far the two crystals would react in time, or whether this interface could be grown. Other faces, endings or oxygen contents can give very different values."], "caution": "Some of these results are doubtful; see the notes after them.", "substrate": {"formula": "HfSe3", "space_group": "P2_1/m", "lattice_lengths_A": [5.377, 3.723, 9.495], "face": "(001)", "cells_in_the_ending": 1, "outer_planes_before_relaxing": "Se₂, Hf at 1.6 Å, Se at 2.6 Å", "on_the_relaxed_bare_face": "each element's outermost atom lies at a depth of 0.0 Å for Se and 1.6 Å for Hf", "hse06_gap_eV": 0.83, "r2scan_rvv10_gap_without_spin_orbit_coupling_eV": 0.45, "spin_orbit_coupling_included": true, "bare_ionisation_energy_eV": 5.62, "bare_electron_affinity_eV": 4.79}, "film": {"formula": "SnO2", "space_group": "P4_2/mnm", "lattice_lengths_A": [4.752, 4.752, 3.205], "face": "(100)", "cells_in_the_ending": 1, "outer_planes_before_relaxing": "O, Sn at 0.9 Å, O at 1.8 Å, O at 2.4 Å", "on_the_relaxed_bare_face": "each element's outermost atom lies at a depth of 0.0 Å for O and 1.0 Å for Sn", "note": "The lattice lengths are the unstrained crystal's, and the bare levels the strained film's.", "hse06_gap_eV": 2.85, "r2scan_rvv10_gap_without_spin_orbit_coupling_eV": 1.75, "spin_orbit_coupling_included": true, "bare_ionisation_energy_eV": 9.11, "bare_electron_affinity_eV": 6.26}, "fit": "4 cells of SnO₂(100) on 3 of HfSe₃(001), with [001] along [1-10], in 60.1 Å² and 168 atoms; the film is strained by +2.2% and −3.5% in the plane and +1.1% along its normal", "values": {"valence_offset_eV": -2.98, "conduction_offset_eV": -0.95, "work_of_separation_J_per_m2": 0.28, "shortest_distance_across_A": 3.15, "interface_dipole_eV": 0.51, "alignment": "a broken gap (type III), with the lower conduction edge in SnO₂ and the higher valence edge in HfSe₃"}, "standard_errors": {"valence_offset_eV": 0.2, "conduction_offset_eV": 0.2, "interface_dipole_eV": 0.2}, "definitions": {"valence_offset_eV": "The film's valence edge less the substrate's.", "conduction_offset_eV": "The film's conduction edge less the substrate's.", "work_of_separation_J_per_m2": "The energy to part the interface into two relaxed slabs, with the film still strained.", "shortest_distance_across_A": "The shortest distance between an atom of the substrate and one of the film.", "interface_dipole_eV": "How far joining raises the film's levels against the substrate's, from where a common vacuum level puts them.", "standard_errors": "Rough allowances for tied endings, a field in a slab, charge in r²SCAN's bands or a semimetal's gap on the k-mesh. They aren't statistical, and leave out the method's own error."}, "search": ["the learned potential PET-MAD, with D3's dispersion, relaxed 32 placings, and has a work of separation of 0.33 J/m² for this one", "HfSe₃ ends, before relaxing and in one cell of its face, in Se₂, Hf at 1.6 Å, Se at 2.6 Å", "SnO₂ ends, before relaxing and in one cell of its face, in O, Sn at 0.9 Å, O at 1.8 Å, O at 2.4 Å"], "other_endings": [], "bonding": "shortest distance across 3.15 Å (O–Se, the film's atom first); contacts within 1.17 times their covalent radii and 0.7 Å of both atoms' shortest: none", "structure": {"cell_A": [[3.723, 5.377, 0.0], [-7.446, 5.377, 0.0], [0.0, 0.0, 60.48]], "symbols": "Se Se Hf Se Se Hf Se Se Se Se Hf Se Se Hf Se Se Se Se Hf Se Se Hf Se Se Se Se Hf Se Se Hf Se Se Se Se Hf Se Se Hf Se Se Se Se Hf Se Se Hf Se Se Se Se Hf Se Se Hf Se Se Se Se Hf Se Se Hf Se Se Se Se Hf Se Se Hf Se Se O Sn O O Sn O O Sn O O Sn O O Sn O O Sn O O Sn O O Sn O O Sn O O Sn O O Sn O O Sn O O Sn O O Sn O O Sn O O Sn O O Sn O O Sn O O Sn O O Sn O O Sn O O Sn O O Sn O O Sn O O Sn O O Sn O O Sn O O Sn O O Sn O O Sn O O Sn O O Sn O", "substrate_atoms": 72, "positions_from_the_learned_potential_A": [[-6.51, 5.16, 6.85], [-2.8, 7.52, 6.87], [-0.93, 6.34, 8.47], [-4.65, 3.65, 9.46], [-2.79, 6.33, 10.44], [-2.79, 9.02, 11.43], [-0.93, 7.83, 13.02], [-4.65, 4.82, 13.06], [-2.79, 6.39, 16.27], [-2.79, 8.75, 16.3], [-0.93, 7.56, 17.9], [-4.65, 4.88, 18.88], [-2.79, 7.56, 19.86], [-6.52, 4.88, 20.84], [-4.65, 3.68, 22.44], [-0.93, 6.05, 22.47], [-2.79, 7.62, 25.68], [-2.79, 9.99, 25.71], [-4.65, 3.42, 27.31], [-0.93, 6.11, 28.29], [-2.79, 8.79, 29.28], [-2.79, 6.11, 30.28], [-4.65, 4.94, 31.85], [-0.94, 7.26, 31.93], [0.93, 5.16, 6.85], [0.92, 2.14, 6.87], [-4.66, 6.34, 8.47], [-4.65, 9.03, 9.46], [-6.52, 6.33, 10.44], [0.93, 3.65, 11.43], [-4.65, 7.83, 13.02], [2.79, 4.82, 13.06], [-6.52, 6.39, 16.27], [0.93, 3.38, 16.3], [-4.65, 7.56, 17.9], [2.79, 4.88, 18.88], [0.93, 2.18, 19.86], [0.93, 4.88, 20.84], [-4.65, 9.06, 22.44], [-4.65, 6.05, 22.47], [0.93, 2.24, 25.68], [0.93, 4.61, 25.71], [-4.65, 8.79, 27.31], [-4.65, 6.1, 28.28], [0.93, 3.42, 29.27], [-6.51, 6.1, 30.26], [2.79, 4.93, 31.87], [-4.67, 7.29, 31.83], [-2.79, 5.16, 6.85], [-2.8, 2.14, 6.87], [-0.93, 0.96, 8.47], [-0.93, 3.65, 9.46], [0.93, 6.33, 10.44], [-2.79, 3.65, 11.43], [-0.93, 2.45, 13.02], [-0.93, 4.82, 13.06], [0.93, 6.39, 16.27], [-2.79, 3.38, 16.3], [-0.93, 2.18, 17.9], [-0.93, 4.88, 18.88], [-2.79, 2.18, 19.86], [-2.79, 4.88, 20.84], [-0.93, 3.68, 22.44], [2.79, 6.05, 22.47], [-2.79, 2.24, 25.68], [-2.79, 4.61, 25.71], [-0.93, 3.42, 27.31], [-0.94, 0.73, 28.29], [-2.79, 3.42, 29.28], [0.93, 6.11, 30.29], [-0.93, 4.91, 31.83], [-0.91, 1.9, 31.86], [-4.75, 9.03, 53.63], [-3.33, 10.03, 52.62], [-3.38, 8.05, 51.75], [3.08, 5.4, 51.06], [1.38, 4.6, 50.18], [-2.16, 9.16, 49.27], [2.5, 3.78, 48.69], [-3.28, 9.98, 47.78], [-3.51, 8.14, 46.83], [3.01, 5.45, 46.33], [1.37, 4.61, 45.38], [-2.13, 9.14, 44.43], [2.52, 3.76, 43.92], [-3.28, 9.98, 42.98], [-3.51, 8.14, 42.03], [3.01, 5.45, 41.53], [1.37, 4.61, 40.58], [-2.15, 9.16, 39.64], [2.49, 3.79, 39.07], [-3.28, 9.98, 38.18], [-3.45, 8.1, 37.27], [3.13, 5.36, 36.59], [1.32, 4.64, 35.75], [-1.93, 9.01, 34.69], [-1.03, 6.34, 53.63], [0.4, 7.34, 52.62], [0.35, 5.36, 51.75], [-0.64, 8.09, 51.06], [-2.34, 7.29, 50.18], [1.56, 6.48, 49.27], [-1.22, 6.47, 48.69], [0.44, 7.3, 47.78], [0.22, 5.45, 46.83], [-0.71, 8.14, 46.33], [-2.35, 7.3, 45.38], [1.59, 6.45, 44.43], [-1.2, 6.45, 43.92], [0.44, 7.3, 42.98], [0.22, 5.45, 42.03], [-0.71, 8.14, 41.53], [-2.35, 7.3, 40.58], [1.58, 6.47, 39.65], [-1.23, 6.48, 39.08], [0.45, 7.29, 38.18], [0.28, 5.41, 37.28], [-0.59, 8.05, 36.6], [-2.39, 7.33, 35.75], [1.76, 6.32, 34.71], [-6.61, 6.34, 53.63], [-5.19, 7.34, 52.62], [-5.24, 5.36, 51.75], [1.22, 2.71, 51.06], [-0.48, 1.92, 50.18], [-4.02, 6.48, 49.27], [0.64, 1.1, 48.69], [-5.14, 7.3, 47.78], [-5.37, 5.45, 46.83], [1.15, 2.76, 46.33], [-0.49, 1.92, 45.38], [-3.99, 6.45, 44.43], [0.66, 1.08, 43.92], [-5.14, 7.3, 42.98], [-5.37, 5.45, 42.03], [1.15, 2.76, 41.53], [-0.49, 1.92, 40.58], [-4.01, 6.47, 39.65], [0.63, 1.1, 39.07], [-5.14, 7.29, 38.18], [-5.31, 5.41, 37.27], [1.27, 2.67, 36.61], [-0.54, 1.95, 35.75], [-3.76, 6.3, 34.67], [-2.89, 3.65, 53.63], [-1.47, 4.65, 52.62], [-1.52, 2.67, 51.75], [-2.5, 5.4, 51.06], [-4.21, 4.6, 50.18], [-0.3, 3.79, 49.27], [-3.09, 3.78, 48.69], [-1.42, 4.61, 47.78], [-1.64, 2.77, 46.83], [-2.58, 5.45, 46.33], [-4.21, 4.61, 45.38], [-0.27, 3.76, 44.43], [-3.06, 3.76, 43.92], [-1.42, 4.61, 42.98], [-1.64, 2.77, 42.03], [-2.58, 5.45, 41.53], [-4.21, 4.61, 40.58], [-0.29, 3.78, 39.65], [-3.09, 3.79, 39.07], [-1.42, 4.61, 38.19], [-1.58, 2.72, 37.28], [-2.45, 5.36, 36.61], [-4.25, 4.64, 35.75], [-0.05, 3.6, 34.67]], "relaxed_positions_A": [[-6.51, 5.16, 6.85], [-2.8, 7.52, 6.87], [-0.93, 6.34, 8.47], [-4.65, 3.65, 9.46], [-2.79, 6.33, 10.44], [-2.79, 9.02, 11.43], [-0.93, 7.83, 13.02], [-4.65, 4.82, 13.06], [-2.79, 6.39, 16.27], [-2.79, 8.75, 16.3], [-0.93, 7.56, 17.9], [-4.65, 4.88, 18.88], [-2.79, 7.56, 19.86], [-6.52, 4.88, 20.84], [-4.65, 3.68, 22.44], [-0.93, 6.05, 22.47], [-2.79, 7.62, 25.68], [-2.79, 9.99, 25.71], [-4.65, 3.42, 27.31], [-0.93, 6.11, 28.29], [-2.79, 8.79, 29.28], [-2.79, 6.12, 30.26], [-4.64, 4.93, 31.85], [-0.94, 7.27, 31.93], [0.93, 5.16, 6.85], [0.92, 2.14, 6.87], [-4.66, 6.34, 8.47], [-4.65, 9.03, 9.46], [-6.52, 6.33, 10.44], [0.93, 3.65, 11.43], [-4.65, 7.83, 13.02], [2.79, 4.82, 13.06], [-6.52, 6.39, 16.27], [0.93, 3.38, 16.3], [-4.65, 7.56, 17.9], [2.79, 4.88, 18.88], [0.93, 2.18, 19.86], [0.93, 4.88, 20.84], [-4.65, 9.06, 22.44], [-4.65, 6.05, 22.47], [0.93, 2.24, 25.68], [0.93, 4.61, 25.71], [-4.65, 8.79, 27.31], [-4.65, 6.11, 28.28], [0.93, 3.42, 29.28], [-6.51, 6.1, 30.25], [2.79, 4.93, 31.89], [-4.67, 7.29, 31.84], [-2.79, 5.16, 6.85], [-2.8, 2.14, 6.87], [-0.93, 0.96, 8.47], [-0.93, 3.65, 9.46], [0.93, 6.33, 10.44], [-2.79, 3.65, 11.43], [-0.93, 2.45, 13.02], [-0.93, 4.82, 13.06], [0.93, 6.39, 16.27], [-2.79, 3.38, 16.3], [-0.93, 2.18, 17.9], [-0.93, 4.88, 18.88], [-2.79, 2.18, 19.86], [-2.79, 4.88, 20.84], [-0.93, 3.68, 22.44], [2.79, 6.05, 22.47], [-2.79, 2.24, 25.68], [-2.79, 4.61, 25.71], [-0.93, 3.42, 27.31], [-0.94, 0.73, 28.29], [-2.79, 3.42, 29.28], [0.93, 6.11, 30.27], [-0.94, 4.92, 31.85], [-0.92, 1.91, 31.85], [-4.74, 9.02, 53.61], [-3.32, 10.02, 52.6], [-3.37, 8.04, 51.73], [3.09, 5.39, 51.04], [1.39, 4.6, 50.16], [-2.15, 9.16, 49.25], [2.51, 3.78, 48.67], [-3.27, 9.97, 47.76], [-3.5, 8.13, 46.81], [3.02, 5.44, 46.31], [1.38, 4.6, 45.36], [-2.12, 9.13, 44.41], [2.53, 3.76, 43.9], [-3.27, 9.97, 42.96], [-3.5, 8.13, 42.01], [3.02, 5.44, 41.5], [1.38, 4.6, 40.55], [-2.15, 9.15, 39.64], [2.5, 3.78, 39.06], [-3.27, 9.97, 38.15], [-3.42, 8.08, 37.28], [3.16, 5.34, 36.57], [1.33, 4.64, 35.73], [-1.99, 9.05, 34.73], [-1.02, 6.33, 53.61], [0.4, 7.33, 52.6], [0.36, 5.35, 51.73], [-0.63, 8.08, 51.04], [-2.34, 7.28, 50.16], [1.57, 6.47, 49.25], [-1.21, 6.46, 48.67], [0.45, 7.29, 47.76], [0.23, 5.44, 46.81], [-0.7, 8.13, 46.31], [-2.34, 7.29, 45.36], [1.6, 6.44, 44.41], [-1.19, 6.44, 43.9], [0.45, 7.29, 42.96], [0.23, 5.44, 42.01], [-0.7, 8.13, 41.5], [-2.34, 7.29, 40.55], [1.58, 6.47, 39.64], [-1.22, 6.47, 39.06], [0.46, 7.28, 38.16], [0.3, 5.38, 37.29], [-0.57, 8.03, 36.58], [-2.38, 7.33, 35.73], [1.71, 6.37, 34.76], [-6.6, 6.33, 53.61], [-5.18, 7.33, 52.6], [-5.23, 5.35, 51.73], [1.23, 2.7, 51.04], [-0.47, 1.91, 50.16], [-4.01, 6.47, 49.25], [0.65, 1.09, 48.67], [-5.14, 7.29, 47.76], [-5.36, 5.44, 46.81], [1.16, 2.76, 46.31], [-0.48, 1.91, 45.36], [-3.98, 6.44, 44.41], [0.67, 1.07, 43.9], [-5.14, 7.29, 42.96], [-5.36, 5.44, 42.01], [1.16, 2.76, 41.5], [-0.48, 1.91, 40.55], [-4.01, 6.47, 39.64], [0.64, 1.09, 39.06], [-5.13, 7.28, 38.16], [-5.28, 5.39, 37.28], [1.28, 2.66, 36.59], [-0.54, 1.95, 35.73], [-3.81, 6.34, 34.72], [-2.88, 3.64, 53.61], [-1.46, 4.64, 52.6], [-1.51, 2.66, 51.73], [-2.49, 5.39, 51.04], [-4.2, 4.6, 50.16], [-0.29, 3.78, 49.25], [-3.08, 3.78, 48.67], [-1.41, 4.6, 47.76], [-1.64, 2.76, 46.81], [-2.57, 5.44, 46.31], [-4.2, 4.6, 45.36], [-0.26, 3.75, 44.41], [-3.05, 3.76, 43.9], [-1.41, 4.6, 42.96], [-1.64, 2.76, 42.01], [-2.57, 5.44, 41.5], [-4.2, 4.6, 40.55], [-0.29, 3.78, 39.65], [-3.09, 3.78, 39.06], [-1.41, 4.6, 38.16], [-1.56, 2.7, 37.29], [-2.43, 5.34, 36.58], [-4.25, 4.64, 35.73], [-0.09, 3.64, 34.7]], "largest_force_eV_per_A": 0.012}, "notes_on_the_results": {"warnings": ["In r²SCAN's narrower gaps the two crystals' bands overlap, so charge that passes between them may make the offsets too small."]}, "run_times": ["structure search with the learned potential PET-MAD and D3 (168 atoms): 387 s on 16 vCPUs (AMD EPYC).", "r²SCAN+rVV10 potentials and edges of a bulk crystal in our DFT code, 2 runs (6 to 8 atoms): 6 s each on 16 vCPUs (AMD EPYC, Intel Xeon).", "HSE06 band edges of a bulk crystal in our DFT code, 2 runs (6 to 8 atoms): 5 to 15 s each on 16 vCPUs (AMD EPYC).", "r²SCAN+rVV10 relaxation of a slab in our DFT code, 3 runs (72 to 168 atoms): 164 to 1,028 s each on 16 vCPUs (Intel Xeon).", "r²SCAN+rVV10 single point of a slab in our DFT code, 3 runs (72 to 168 atoms): 61 to 429 s each on 16 vCPUs (Intel Xeon)."]}